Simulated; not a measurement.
{"material": "P4/mmm MnIr(110) on P-3m1 La₂O₃(01-11)", "family": "metals on semiconductors and insulators", "design": {"substrate": "La2O3", "film": "MnIr", "fit": 1}, "method": "One abrupt interface between two stoichiometric slabs in vacuum, at 0 K, with the film strained to the substrate. Indices are on the axes of each space group's standard setting. Each crystal was relaxed beforehand in r²SCAN+rVV10 in VASP. The learned potential PET-MAD ranked its faces and endings, and with D3 chose the arrangement, and but for magnetic metals and some other magnets set the film's thinning and inner displacements and each slab's far face, which DFT holds as they are. r²SCAN+rVV10 in our DFT code (PAW, 480 eV, dipole correction) relaxed up to 6 Å on each side of the interface, and the same atoms of each slab alone, for up to three pairs of endings. The values are those of the pair with the highest work of separation less the cost of its two cuts, which is the potential's less what the bare slabs gain in DFT. Band edges are those of the unstrained bulk crystals in HSE06, plus any spin–orbit shift from r²SCAN in VASP, lined up by the atoms' potentials in each slab's middle, and followed to the interface along any field there.", "check_against_measurements": {"summary": "The barriers were compared with published measurements on 249 pairs, whatever face was measured and with a pair's two barriers related by its measured gap, and were 0.45 eV off for electrons and 0.53 for holes (root mean square), with the largest misses on wide gaps. Their differences between two substrates under one metal beat predicting none, though for electrons only narrowly without the gaps of over 5 eV, but those between two metals on one substrate didn't: they were 0.44 eV off against 0.38, though 70% of those measured at 0.2 eV or more had the right sign. The works were compared with those of 62 pairs, mostly from liquid drops on ceramics or glass and then raised by 28% (the median by which the solid metals' calculated surface energies exceed their liquids' measured surface tensions), and were 0.76 J/m² too high on average, most of all on nitrides, SiC and diamond, and their differences were worse than predicting none (1.04 against 0.54 J/m²). The dipole is unchecked. Where two metals' barriers were calculated to differ by 0.65 eV or more, the measured difference was typically a third of that, so a ranking of metals is the calculation's, and may not hold in real contacts. The 25 electron barriers that were calculated at 0.6 eV or less, with 1.5 eV or more for holes, were 0.5 eV too low on average. About a fifth of the library was added after this comparison: most of its magnets, ordered alloys and semimetals, every crystal of over 24 atoms, and those with Pr, Nd or a noble gas. Eleven electron barriers with those metals, seven of them Cr's, were then 0.77 eV off, or 0.43 without Cr on BN, which was 2.2 eV too low. Three more were stopped unfinished.", "properties": {"electron barrier": {"bar": "missed, with an error in a change of substrate of 0.63 eV, against a bar of 0.40 and 1.31 for predicting no change", "least_change_taken_as_resolved": "0.65 eV"}, "hole barrier": {"bar": "missed, with an error in a change of substrate of 0.80 eV, against a bar of 0.40 and 1.71 for predicting no change", "least_change_taken_as_resolved": "0.8 eV"}}, "failed": {"a barrier's change between two metals on one substrate": "an error of 0.44 eV, against a bar of 0.40 and 0.38 for predicting no change", "work of separation": "an error in a change of 1.04 J/m², against a bar of 0.45 and 0.54 for predicting no change"}}, "known_limit": "Against measurements of liquid metals on crystals with a gap, this method's works of separation did worse than predicting no change. They are those of ideal, clean faces, and can be many times the measured ones, above all on diamond, SiC and nitrides.", "warnings": ["r²SCAN often makes a magnetic metal's moments too large, as it may MnIr's.", "Nothing tests how far the two crystals would react in time, or whether this interface could be grown. Other faces, endings or oxygen contents can give very different values."], "substrate": {"formula": "La2O3", "space_group": "P-3m1", "lattice_lengths_A": [3.924, 3.924, 6.077], "face": "(01-11)", "cells_in_the_ending": 1, "outer_planes_before_relaxing": "O, LaO at 0.8 Å, La at 1.2 Å, O at 1.9 Å", "on_the_relaxed_bare_face": "each element's outermost atom lies at a depth of 0.0 Å for O and 0.6 Å for La", "hse06_gap_eV": 5.27, "r2scan_rvv10_gap_without_spin_orbit_coupling_eV": 4.18, "spin_orbit_coupling_included": true, "bare_ionisation_energy_eV": 5.92, "bare_electron_affinity_eV": 0.65}, "film": {"formula": "MnIr", "space_group": "P4/mmm", "lattice_lengths_A": [2.728, 2.728, 3.598], "face": "(110)", "cells_in_the_ending": 1, "outer_planes_before_relaxing": "MnIr, MnIr at 1.9 Å", "on_the_relaxed_bare_face": "each element's outermost atom lies at a depth of 0.0 Å for Mn and 0.2 Å for Ir", "note": "The lattice lengths are the unstrained crystal's, and the bare levels the strained film's.", "bare_work_function_eV": 4.88}, "fit": "4 cells of MnIr(110) on 2 of La₂O₃(01-11), with [1-10] along [2-1-10], in 54.6 Å² and 118 atoms; the film is strained by +1.7% and −3.2% in the plane and +0.9% along its normal", "values": {"electron_barrier_eV": 2.45, "hole_barrier_eV": 2.83, "work_of_separation_J_per_m2": 1.5, "shortest_distance_across_A": 1.89, "interface_dipole_eV": 1.78}, "standard_errors": {}, "definitions": {"electron_barrier_eV": "The substrate's conduction edge less the Fermi level.", "hole_barrier_eV": "The Fermi level less the substrate's valence edge.", "work_of_separation_J_per_m2": "The energy to part the interface into two relaxed slabs, with the film still strained.", "shortest_distance_across_A": "The shortest distance between an atom of the substrate and one of the film.", "interface_dipole_eV": "How far joining raises the film's levels against the substrate's, from where a common vacuum level puts them."}, "search": ["the learned potential PET-MAD, with D3's dispersion, relaxed 32 placings, and has a work of separation of 1.73 J/m² for this one", "La₂O₃ ends, before relaxing and in one cell of its face, in O, LaO at 0.8 Å, La at 1.2 Å, O at 1.9 Å", "MnIr ends, before relaxing and in one cell of its face, in MnIr, MnIr at 1.9 Å", "MnIr's (110) is (100) on the fcc-like axes that are often used for it", "the potential has no spin, and was given V in place of Mn", "in the search, magnetic MnIr kept its bulk's structure throughout"], "other_endings": [], "bonding": "shortest distance across 1.89 Å (Mn–O, the film's atom first); contacts within 1.17 times their covalent radii and 0.7 Å of both atoms' shortest: Mn–O 3.7 per nm² at 1.89–1.94 Å, Ir–La 9.1 per nm² at 3.03–4.07 Å, Mn–La 7.3 per nm² at 3.57–3.75 Å", "magnetism": ["bulk MnIr is antiferromagnetic, with 3.4 µB on Mn, which came lowest from 6 collinear starts in VASP's r²SCAN before it was relaxed, by 252 meV for each magnetic atom; longer and non-collinear orders weren't tried, and the real crystal's may differ", "in our DFT code's spheres, which differ from VASP's, its magnetic atoms nearest the interface have 3.2 to 3.8 µB on Mn, against 3.9 µB on Mn at the bare face; inside the slab they have 3.3 µB on Mn", "MnIr's cells are counted as magnetic ones, and its slab's moments needn't cancel", "with spins started as in the bulk, the joined cell has 0.4 µB, and its parts 0.4"], "moments_of_the_structures_atoms_bohr_magnetons": [-0.0, 0.0, 0.0, -0.0, -0.0, -0.0, -0.0, -0.0, 0.0, -0.0, -0.0, 0.0, 0.0, -0.0, 0.0, -0.0, -0.0, -0.0, -0.0, -0.0, -0.0, 0.0, -0.0, -0.0, -0.0, -0.0, -0.0, -0.0, 0.0, -0.0, -0.0, -0.0, -0.01, -0.01, 0.03, -0.0, -0.0, 0.0, -0.0, -0.0, -0.0, -0.0, -0.0, 0.0, -0.0, -0.0, 0.0, 0.0, -0.0, 0.0, 0.0, -0.0, -0.0, -0.0, -0.0, -0.0, 0.0, -0.0, -0.0, -0.0, -0.0, -0.0, -0.0, -0.0, -0.0, 0.0, -0.01, -0.0, -0.01, 0.04, 0.08, -3.82, 3.49, 0.11, 0.04, -3.34, 3.32, -0.01, -0.12, -3.38, 3.16, -0.01, 0.09, -3.82, 3.49, 0.11, 0.03, -3.32, 3.37, -0.03, -0.15, -3.35, 3.76, 0.0, 0.09, -3.82, 3.49, 0.11, 0.02, -3.33, 3.32, -0.02, -0.1, -3.44, 3.25, 0.03, 0.09, -3.82, 3.49, 0.11, 0.02, -3.34, 3.41, -0.03, -0.12, -3.38, 3.7, -0.02], "structure": {"cell_A": [[3.924, 0.0, 0.0], [0.0, 13.926, 0.0], [0.0, 0.0, 44.8]], "symbols": "O La O La O O La O La O O La O La O O La O La O O La O La O O La O La O O La O La O O La O La O O La O La O O La O La O O La O La O O La O La O O La O La O O La O La O Ir Mn Mn Ir Ir Mn Mn Ir Ir Mn Mn Ir Ir Mn Mn Ir Ir Mn Mn Ir Ir Mn Mn Ir Ir Mn Mn Ir Ir Mn Mn Ir Ir Mn Mn Ir Ir Mn Mn Ir Ir Mn Mn Ir Ir Mn Mn Ir", "substrate_atoms": 70, "positions_from_the_learned_potential_A": [[1.96, 5.97, 6.74], [3.92, 4.84, 7.33], [1.97, 2.83, 7.75], [3.92, 1.05, 7.88], [1.96, 13.87, 8.53], [0.0, 4.35, 9.6], [1.96, 3.18, 10.22], [3.92, 1.31, 10.43], [0.0, 6.43, 10.81], [1.96, 5.31, 11.45], [1.96, 2.65, 12.55], [0.0, 1.53, 13.22], [0.0, 6.63, 13.48], [1.96, 4.78, 13.74], [0.0, 3.65, 14.41], [3.92, 0.99, 15.51], [0.0, 6.83, 16.18], [1.96, 4.98, 16.44], [3.92, 3.12, 16.7], [1.96, 1.99, 17.37], [3.92, 6.3, 18.48], [1.96, 5.17, 19.15], [0.0, 3.32, 19.41], [1.96, 1.46, 19.67], [0.0, 0.34, 20.34], [2.11, 4.66, 21.45], [0.16, 3.51, 22.14], [2.12, 1.76, 22.44], [2.16, 6.78, 22.64], [0.19, 5.63, 23.27], [0.31, 3.08, 24.54], [2.3, 2.01, 25.25], [3.52, 13.85, 25.08], [0.38, 5.29, 25.58], [2.41, 4.02, 26.49], [3.92, 12.93, 6.74], [1.96, 11.8, 7.33], [0.0, 9.79, 7.75], [1.96, 8.01, 7.88], [3.92, 6.9, 8.53], [1.96, 11.31, 9.6], [3.92, 10.14, 10.22], [1.96, 8.27, 10.43], [1.96, 13.4, 10.81], [0.0, 12.28, 11.45], [3.92, 9.62, 12.55], [1.96, 8.49, 13.22], [1.96, 13.6, 13.48], [3.92, 11.74, 13.74], [1.96, 10.62, 14.41], [1.96, 7.96, 15.51], [1.96, 13.79, 16.18], [0.0, 11.94, 16.44], [1.96, 10.09, 16.7], [0.0, 8.96, 17.37], [1.96, 13.26, 18.48], [0.0, 12.13, 19.15], [1.96, 10.28, 19.41], [3.92, 8.43, 19.67], [1.96, 7.3, 20.34], [3.77, 11.58, 21.43], [1.8, 10.45, 22.14], [3.77, 8.71, 22.49], [3.7, 13.74, 22.59], [1.75, 12.58, 23.19], [1.65, 10.11, 24.62], [3.57, 8.99, 25.34], [2.36, 6.96, 25.22], [1.56, 12.34, 25.49], [3.38, 11.23, 26.7], [2.59, 5.57, 38.06], [0.63, 3.83, 38.06], [2.59, 3.83, 36.11], [0.63, 5.57, 36.11], [2.59, 5.57, 34.17], [0.63, 3.83, 34.17], [2.59, 3.83, 32.22], [0.63, 5.57, 32.22], [2.59, 5.57, 30.28], [0.63, 3.83, 30.28], [2.59, 3.83, 28.33], [0.63, 5.57, 28.33], [2.59, 9.05, 38.06], [0.63, 7.31, 38.06], [2.59, 7.31, 36.11], [0.63, 9.05, 36.11], [2.59, 9.05, 34.17], [0.63, 7.31, 34.17], [2.59, 7.31, 32.22], [0.63, 9.05, 32.22], [2.59, 9.05, 30.28], [0.63, 7.31, 30.28], [2.59, 7.31, 28.33], [0.63, 9.05, 28.33], [2.59, 12.53, 38.06], [0.63, 10.79, 38.06], [2.59, 10.79, 36.11], [0.63, 12.53, 36.11], [2.59, 12.53, 34.17], [0.63, 10.79, 34.17], [2.59, 10.79, 32.22], [0.63, 12.53, 32.22], [2.59, 12.53, 30.28], [0.63, 10.79, 30.28], [2.59, 10.79, 28.33], [0.63, 12.53, 28.33], [2.59, 2.09, 38.06], [0.63, 0.35, 38.06], [2.59, 0.35, 36.11], [0.63, 2.09, 36.11], [2.59, 2.09, 34.17], [0.63, 0.35, 34.17], [2.59, 0.35, 32.22], [0.63, 2.09, 32.22], [2.59, 2.09, 30.28], [0.63, 0.35, 30.28], [2.59, 0.35, 28.33], [0.63, 2.09, 28.33]], "relaxed_positions_A": [[1.96, 5.97, 6.74], [3.92, 4.84, 7.33], [1.97, 2.83, 7.75], [3.92, 1.05, 7.88], [1.96, 13.87, 8.53], [0.0, 4.35, 9.6], [1.96, 3.18, 10.22], [3.92, 1.31, 10.43], [0.0, 6.43, 10.81], [1.96, 5.31, 11.45], [1.96, 2.65, 12.55], [0.0, 1.53, 13.22], [0.0, 6.63, 13.48], [1.96, 4.78, 13.74], [0.0, 3.65, 14.41], [3.92, 0.99, 15.51], [0.0, 6.83, 16.18], [1.96, 4.98, 16.44], [3.92, 3.12, 16.7], [1.96, 1.99, 17.37], [3.92, 6.3, 18.48], [1.96, 5.17, 19.15], [0.0, 3.32, 19.41], [1.96, 1.46, 19.67], [0.0, 0.34, 20.34], [2.07, 4.6, 21.44], [0.11, 3.47, 22.14], [2.07, 1.68, 22.47], [2.11, 6.74, 22.67], [0.14, 5.58, 23.3], [0.21, 2.99, 24.49], [2.19, 1.91, 25.17], [3.65, 13.84, 25.08], [0.3, 5.21, 25.6], [2.29, 3.97, 26.35], [3.92, 12.93, 6.74], [1.96, 11.8, 7.33], [0.0, 9.79, 7.75], [1.96, 8.01, 7.88], [3.92, 6.9, 8.53], [1.96, 11.31, 9.6], [3.92, 10.14, 10.22], [1.96, 8.27, 10.43], [1.96, 13.4, 10.81], [0.0, 12.28, 11.45], [3.92, 9.62, 12.55], [1.96, 8.49, 13.22], [1.96, 13.6, 13.48], [3.92, 11.74, 13.74], [1.96, 10.62, 14.41], [1.96, 7.96, 15.51], [1.96, 13.79, 16.18], [0.0, 11.94, 16.44], [1.96, 10.09, 16.7], [0.0, 8.96, 17.37], [1.96, 13.26, 18.48], [0.0, 12.13, 19.15], [1.96, 10.28, 19.41], [3.92, 8.43, 19.67], [1.96, 7.3, 20.34], [3.82, 11.53, 21.43], [1.85, 10.42, 22.17], [3.81, 8.65, 22.53], [3.77, 13.68, 22.62], [1.81, 12.52, 23.26], [1.75, 10.01, 24.6], [3.68, 8.91, 25.3], [2.24, 6.95, 25.18], [1.65, 12.24, 25.56], [3.53, 11.09, 26.61], [2.59, 5.38, 38.18], [0.63, 3.64, 38.18], [2.59, 3.64, 36.24], [0.63, 5.38, 36.24], [2.59, 5.38, 34.29], [0.63, 3.64, 34.29], [2.59, 3.64, 32.34], [0.63, 5.37, 32.36], [2.58, 5.36, 30.4], [0.62, 3.64, 30.36], [2.54, 3.65, 28.2], [0.6, 5.48, 28.61], [2.59, 8.86, 38.18], [0.63, 7.12, 38.18], [2.59, 7.12, 36.24], [0.63, 8.86, 36.24], [2.59, 8.86, 34.29], [0.63, 7.12, 34.29], [2.59, 7.12, 32.33], [0.64, 8.88, 32.36], [2.6, 8.89, 30.39], [0.63, 7.14, 30.48], [2.58, 7.13, 28.3], [0.65, 8.74, 28.53], [2.59, 12.35, 38.18], [0.63, 10.6, 38.18], [2.59, 10.6, 36.24], [0.63, 12.35, 36.24], [2.59, 12.35, 34.29], [0.63, 10.6, 34.29], [2.59, 10.61, 32.34], [0.62, 12.34, 32.35], [2.58, 12.31, 30.38], [0.64, 10.59, 30.35], [2.69, 10.53, 28.27], [0.68, 12.39, 28.51], [2.59, 1.9, 38.18], [0.63, 0.16, 38.18], [2.59, 0.16, 36.24], [0.63, 1.9, 36.24], [2.59, 1.9, 34.29], [0.63, 0.16, 34.29], [2.59, 0.16, 32.31], [0.63, 1.91, 32.34], [2.59, 1.97, 30.37], [0.63, 0.16, 30.41], [2.6, 0.17, 28.46], [0.62, 1.84, 28.49]], "largest_force_eV_per_A": 0.072}, "run_times": ["structure search with the learned potential PET-MAD and D3 (118 atoms): 169 s on 16 vCPUs (AMD EPYC).", "r²SCAN+rVV10 potentials and edges of a bulk crystal in our DFT code (5 atoms): 6 s on 16 vCPUs (AMD EPYC).", "HSE06 band edges of a bulk crystal in our DFT code (5 atoms): 7 s on 16 vCPUs (AMD EPYC).", "r²SCAN+rVV10 relaxation of a slab in our DFT code, 3 runs (48 to 118 atoms): 67 to 1,546 s each on 16 vCPUs (AMD EPYC, Intel Xeon).", "r²SCAN+rVV10 single point of a slab in our DFT code (118 atoms): 203 s on 60 vCPUs (AMD EPYC).", "r²SCAN+rVV10 single point of a slab in our DFT code, 2 runs (48 to 70 atoms): 31 to 58 s each on 16 vCPUs (AMD EPYC)."]}